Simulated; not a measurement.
{"material": "Cc Cu₂SiS₃(010) on R-3m SrZrN₂(10-14)", "family": "junctions of semiconductors and insulators", "design": {"substrate": "SrZrN2", "film": "Cu2SiS3", "fit": 1}, "method": "One abrupt interface between two stoichiometric slabs in vacuum, at 0 K, with the film strained to the substrate. Indices are on the axes of each space group's standard setting. Each crystal was relaxed beforehand in r²SCAN+rVV10 in VASP. The learned potential PET-MAD ranked its faces and endings, and with D3 chose the arrangement, and but for magnetic metals and some other magnets set the film's thinning and inner displacements and each slab's far face, which DFT holds as they are. r²SCAN+rVV10 in our DFT code (PAW, 480 eV, dipole correction) relaxed up to 6 Å on each side of the interface, and the same atoms of each slab alone, for up to three pairs of endings. The values are those of the pair with the highest work of separation less the cost of its two cuts, which is the potential's less what the bare slabs gain in DFT. Band edges are those of the unstrained bulk crystals in HSE06, plus any spin–orbit shift from r²SCAN in VASP, lined up by the atoms' potentials in each slab's middle, and followed to the interface along any field there.", "check_against_measurements": {"summary": "The valence offsets were compared with published measurements on 103 pairs, whatever face was measured, and the conduction offsets on 40, many of them derived from measured gaps. They were 0.91 and 0.93 eV off (root mean square). Half of the valence offsets were within 0.38 eV, but 19 missed by over 1 eV, and the worst by 3.9 eV. Sorted afterwards, those with a face that is said to be made neutral by a partly filled plane, or with a warning of a field, did no better than predicting no change, and those with a gap of over 6 eV were about 1.2 eV off. The work and the dipole are unchecked. About a fifth of the library was added after this comparison: most of its magnets, ordered alloys and semimetals, every crystal of over 24 atoms, and those with Pr, Nd or a noble gas.", "properties": {"valence offset": {"bar": "missed, with a mean error in a change of 0.92 eV, against a bar of 0.35 and 1.76 for predicting no change", "least_change_taken_as_resolved": "0.95 eV"}, "conduction offset": {"bar": "missed, with a mean error in a change of 0.70 eV, against a bar of 0.35 and 1.42 for predicting no change", "least_change_taken_as_resolved": "0.95 eV"}}}, "known_limit": "Our DFT code often warns that a k-mesh, which is shifted off Γ, lacks the crystal's symmetry. For 107 bulk crystals with that warning, the HSE06 gaps were within 0.1 eV of VASP's. Its effect on the slabs is untested.", "warnings": ["Nothing tests how far the two crystals would react in time, or whether this interface could be grown. Other faces, endings or oxygen contents can give very different values."], "substrate": {"formula": "SrZrN2", "space_group": "R-3m", "lattice_lengths_A": [3.37, 3.37, 17.731], "face": "(10-14)", "cells_in_the_ending": 1, "outer_planes_before_relaxing": "SrZrN, N at 0.3 Å, SrZrN at 2.5 Å, N at 2.8 Å", "on_the_relaxed_bare_face": "each element's outermost atom lies at a depth of 0.0 Å for Sr, 0.2 Å for N and 0.4 Å for Zr", "hse06_gap_eV": 1.15, "r2scan_rvv10_gap_without_spin_orbit_coupling_eV": 0.6, "spin_orbit_coupling_included": true, "bare_ionisation_energy_eV": 3.5, "bare_electron_affinity_eV": 2.36}, "film": {"formula": "Cu2SiS3", "space_group": "Cc", "lattice_lengths_A": [6.284, 11.067, 6.266], "face": "(010)", "cells_in_the_ending": 1, "outer_planes_before_relaxing": "CuSiS₂, Cu₂S₂ at 1.9 Å", "on_the_relaxed_bare_face": "each element's outermost atom lies at a depth of 0.0 Å for S, 0.9 Å for Si and 0.9 Å for Cu", "note": "The lattice lengths are the unstrained crystal's, and the bare levels the strained film's.", "hse06_gap_eV": 2.51, "r2scan_rvv10_gap_without_spin_orbit_coupling_eV": 1.66, "spin_orbit_coupling_included": true, "bare_ionisation_energy_eV": 6.07, "bare_electron_affinity_eV": 3.56}, "fit": "2 cells of Cu₂SiS₃(010) on 3 of SrZrN₂(10-14), with [101] along [20-2-1], in 71.5 Å² and 216 atoms; the film is strained by −0.6% and −3.7% in the plane and +1.4% along its normal", "values": {"valence_offset_eV": -0.35, "conduction_offset_eV": 1.01, "work_of_separation_J_per_m2": 1.18, "shortest_distance_across_A": 1.7, "interface_dipole_eV": 2.22, "alignment": "straddling (type I), with the lower conduction edge in SrZrN₂ and the higher valence edge in SrZrN₂"}, "standard_errors": {}, "definitions": {"valence_offset_eV": "The film's valence edge less the substrate's.", "conduction_offset_eV": "The film's conduction edge less the substrate's.", "work_of_separation_J_per_m2": "The energy to part the interface into two relaxed slabs, with the film still strained.", "shortest_distance_across_A": "The shortest distance between an atom of the substrate and one of the film.", "interface_dipole_eV": "How far joining raises the film's levels against the substrate's, from where a common vacuum level puts them."}, "search": ["the learned potential PET-MAD, with D3's dispersion, relaxed 32 placings, and has a work of separation of 1.24 J/m² for this one", "SrZrN₂ ends, before relaxing and in one cell of its face, in SrZrN, N at 0.3 Å, SrZrN at 2.5 Å, N at 2.8 Å", "Cu₂SiS₃ ends, before relaxing and in one cell of its face, in CuSiS₂, Cu₂S₂ at 1.9 Å"], "other_endings": [], "bonding": "shortest distance across 1.70 Å (Si–N, the film's atom first); contacts within 1.17 times their covalent radii and 0.7 Å of both atoms' shortest: Si–N 1.4 per nm² at 1.70 Å, S–Zr 2.8 per nm² at 2.78–3.09 Å, S–Sr 4.2 per nm² at 2.80–3.01 Å", "structure": {"cell_A": [[0.0, 7.076, 0.0], [-10.109, 0.0, 0.0], [0.0, 0.0, 60.48]], "symbols": "N Sr Zr N N Sr Zr N N Sr Zr N N Sr Zr N N Sr Zr N N Sr Zr N N Sr Zr N N Sr Zr N N Sr Zr N N Sr Zr N N Sr Zr N N Sr Zr N N Sr Zr N N Sr Zr N N Sr Zr N N Sr Zr N N Sr Zr N N Sr Zr N N Sr Zr N N Sr Zr N N Sr Zr N N Sr Zr N N Sr Zr N N Sr Zr N N Sr Zr N N Sr Zr N N Sr Zr N N Sr Zr N N Sr Zr N N Sr Zr N S S Si Cu S Cu Cu S Cu Si S S S S Si Cu S Cu Cu S Cu Si S S S S Si Cu S Cu Cu S Cu Si S S S S Si Cu S Cu Cu S Cu Si S S S S Si Cu S Cu Cu S Cu Si S S S S Si Cu S Cu Cu S Cu Si S S S S Si Cu S Cu Cu S Cu Si S S S S Si Cu S Cu Cu S Cu Si S S", "substrate_atoms": 120, "positions_from_the_learned_potential_A": [[-3.38, 1.75, 7.49], [-5.05, 6.74, 7.27], [-5.05, 3.19, 7.7], [-3.38, 4.77, 7.71], [-5.06, 3.31, 9.78], [-3.37, 1.27, 9.94], [-3.37, 4.92, 9.91], [-5.06, 6.38, 10.07], [-3.37, 4.93, 12.2], [-5.05, 2.92, 12.36], [-5.05, 6.46, 12.36], [-3.37, 0.91, 12.52], [-5.05, 6.54, 14.64], [-3.37, 4.52, 14.8], [-3.37, 0.99, 14.8], [-5.05, 2.51, 14.96], [-3.37, 1.07, 17.07], [-5.05, 6.13, 17.24], [-5.05, 2.59, 17.24], [-3.37, 4.11, 17.4], [-5.05, 2.67, 19.51], [-3.37, 0.66, 19.67], [-3.37, 4.2, 19.67], [-5.05, 5.72, 19.83], [-3.37, 4.28, 21.95], [-5.05, 2.26, 22.11], [-5.05, 5.8, 22.11], [-3.37, 0.25, 22.27], [-5.05, 5.88, 24.39], [-3.37, 3.87, 24.55], [-3.37, 0.33, 24.55], [-5.05, 1.85, 24.71], [-3.37, 0.4, 26.79], [-5.04, 5.52, 26.97], [-5.07, 1.84, 26.97], [-3.33, 3.51, 27.17], [-5.04, 2.02, 29.12], [-6.78, 0.02, 29.75], [-6.68, 3.59, 29.22], [-5.06, 5.0, 29.33], [-0.01, 1.75, 7.49], [-1.68, 6.74, 7.27], [-1.68, 3.19, 7.7], [-0.01, 4.77, 7.71], [-1.69, 3.31, 9.78], [-10.11, 1.27, 9.94], [-0.0, 4.92, 9.91], [-1.69, 6.38, 10.07], [-0.0, 4.93, 12.2], [-1.68, 2.92, 12.36], [-1.68, 6.46, 12.36], [-0.0, 0.91, 12.52], [-1.68, 6.54, 14.64], [-0.0, 4.52, 14.8], [-0.0, 0.99, 14.8], [-1.68, 2.51, 14.96], [-0.0, 1.07, 17.07], [-1.68, 6.13, 17.24], [-1.68, 2.59, 17.24], [-0.0, 4.11, 17.4], [-1.68, 2.67, 19.51], [-0.0, 0.66, 19.67], [-0.0, 4.2, 19.67], [-1.68, 5.72, 19.83], [-0.0, 4.28, 21.95], [-1.68, 2.26, 22.11], [-1.68, 5.8, 22.11], [-0.0, 0.25, 22.27], [-1.68, 5.88, 24.39], [-0.0, 3.87, 24.55], [-0.0, 0.33, 24.55], [-1.68, 1.85, 24.71], [-10.09, 0.4, 26.83], [-1.69, 5.55, 27.09], [-1.69, 1.92, 27.06], [-0.0, 3.48, 27.16], [-1.77, 1.99, 29.16], [-3.44, 0.08, 29.95], [-3.49, 3.48, 29.26], [-1.83, 5.05, 30.1], [-6.75, 1.75, 7.49], [-8.42, 6.74, 7.27], [-8.42, 3.19, 7.7], [-6.75, 4.77, 7.71], [-8.43, 3.31, 9.78], [-6.74, 1.27, 9.94], [-6.74, 4.92, 9.91], [-8.43, 6.38, 10.07], [-6.74, 4.93, 12.2], [-8.42, 2.92, 12.36], [-8.42, 6.46, 12.36], [-6.74, 0.91, 12.52], [-8.42, 6.54, 14.64], [-6.74, 4.52, 14.8], [-6.74, 0.99, 14.8], [-8.42, 2.51, 14.96], [-6.74, 1.07, 17.07], [-8.42, 6.13, 17.24], [-8.42, 2.59, 17.24], [-6.74, 4.11, 17.4], [-8.42, 2.67, 19.51], [-6.74, 0.66, 19.67], [-6.74, 4.2, 19.67], [-8.42, 5.72, 19.83], [-6.74, 4.28, 21.95], [-8.42, 2.26, 22.11], [-8.42, 5.8, 22.11], [-6.74, 0.25, 22.27], [-8.42, 5.88, 24.39], [-6.74, 3.87, 24.55], [-6.74, 0.33, 24.55], [-8.42, 1.85, 24.71], [-6.74, 0.41, 26.81], [-8.41, 5.5, 26.96], [-8.42, 1.88, 26.96], [-6.73, 3.45, 27.09], [-8.41, 2.03, 29.18], [-10.11, 0.14, 29.64], [-9.89, 3.49, 29.33], [-8.43, 4.98, 29.37], [-7.9, 1.53, 53.21], [-7.81, 4.94, 53.07], [-8.64, 3.22, 52.3], [-8.7, 6.78, 52.24], [-0.25, 3.29, 51.11], [-1.81, 5.09, 51.19], [-1.7, 1.48, 51.05], [-5.32, 3.24, 50.82], [-9.22, 3.24, 49.16], [-9.17, 6.91, 49.12], [-7.85, 1.44, 49.11], [-7.91, 5.1, 49.02], [-5.4, 3.33, 47.32], [-0.26, 3.22, 47.22], [-1.57, 1.61, 47.21], [-6.69, 1.46, 47.17], [-7.82, 5.01, 45.5], [-4.16, 3.24, 45.43], [-9.21, 3.24, 45.29], [-7.82, 1.47, 45.22], [-1.63, 1.46, 43.54], [-6.63, 1.61, 43.5], [-5.32, 3.22, 43.49], [-0.34, 3.33, 43.39], [-7.93, 1.56, 41.71], [-7.84, 4.99, 41.61], [-9.15, 3.38, 41.6], [-9.22, 6.76, 41.55], [-0.23, 3.24, 39.88], [-1.64, 5.01, 39.81], [-1.63, 1.47, 39.67], [-5.29, 3.24, 39.6], [-9.22, 3.23, 37.93], [-9.16, 6.92, 37.89], [-7.85, 1.45, 37.88], [-7.92, 5.1, 37.77], [-5.35, 3.36, 36.08], [-0.35, 3.27, 36.02], [-1.6, 1.62, 35.98], [-6.63, 1.48, 35.89], [-7.85, 4.97, 34.36], [-4.3, 3.09, 33.9], [-9.33, 3.26, 34.07], [-7.93, 1.5, 34.06], [-1.2, 1.44, 32.77], [-6.08, 1.68, 33.17], [-5.58, 3.31, 31.95], [-0.13, 3.21, 32.02], [-2.85, 5.07, 53.21], [-2.75, 1.41, 53.07], [-3.58, 6.76, 52.3], [-3.64, 3.25, 52.24], [-5.3, 6.83, 51.11], [-6.86, 1.55, 51.19], [-6.76, 5.01, 51.05], [-0.26, 6.78, 50.82], [-4.17, 6.78, 49.16], [-4.12, 3.37, 49.12], [-2.79, 4.98, 49.11], [-2.85, 1.57, 49.02], [-0.34, 6.87, 47.32], [-5.32, 6.76, 47.22], [-6.63, 5.15, 47.21], [-1.63, 5.0, 47.17], [-2.76, 1.48, 45.5], [-9.22, 6.78, 45.43], [-4.16, 6.78, 45.29], [-2.76, 5.01, 45.22], [-6.69, 5.0, 43.54], [-1.57, 5.15, 43.5], [-0.27, 6.76, 43.49], [-5.4, 6.87, 43.39], [-2.87, 5.1, 41.71], [-2.79, 1.45, 41.61], [-4.1, 6.92, 41.6], [-4.16, 3.23, 41.55], [-5.29, 6.78, 39.88], [-6.69, 1.47, 39.81], [-6.68, 5.01, 39.67], [-0.23, 6.78, 39.6], [-4.16, 6.77, 37.93], [-4.1, 3.38, 37.89], [-2.79, 4.99, 37.88], [-2.87, 1.56, 37.77], [-0.42, 6.85, 36.13], [-5.3, 6.75, 36.02], [-6.62, 5.15, 36.02], [-1.81, 5.0, 35.69], [-2.81, 1.37, 34.28], [-9.24, 6.73, 34.31], [-3.95, 6.44, 34.24], [-2.7, 4.76, 33.56], [-6.14, 5.15, 32.99], [-1.4, 4.93, 31.76], [-0.17, 6.6, 32.34], [-5.28, 7.02, 32.28]], "relaxed_positions_A": [[-3.38, 1.75, 7.49], [-5.05, 6.74, 7.27], [-5.05, 3.19, 7.7], [-3.38, 4.77, 7.71], [-5.06, 3.31, 9.78], [-3.37, 1.27, 9.94], [-3.37, 4.92, 9.91], [-5.06, 6.38, 10.07], [-3.37, 4.93, 12.2], [-5.05, 2.92, 12.36], [-5.05, 6.46, 12.36], [-3.37, 0.91, 12.52], [-5.05, 6.54, 14.64], [-3.37, 4.52, 14.8], [-3.37, 0.99, 14.8], [-5.05, 2.51, 14.96], [-3.37, 1.07, 17.07], [-5.05, 6.13, 17.24], [-5.05, 2.59, 17.24], [-3.37, 4.11, 17.4], [-5.05, 2.67, 19.51], [-3.37, 0.66, 19.67], [-3.37, 4.2, 19.67], [-5.05, 5.72, 19.83], [-3.37, 4.28, 21.95], [-5.05, 2.26, 22.11], [-5.05, 5.8, 22.11], [-3.37, 0.25, 22.27], [-5.05, 5.88, 24.39], [-3.37, 3.87, 24.55], [-3.37, 0.33, 24.55], [-5.05, 1.85, 24.71], [-3.37, 0.4, 26.81], [-5.04, 5.52, 26.97], [-5.07, 1.84, 26.97], [-3.34, 3.51, 27.17], [-5.05, 2.02, 29.14], [-6.78, 0.04, 29.73], [-6.7, 3.6, 29.19], [-5.08, 5.01, 29.36], [-0.01, 1.75, 7.49], [-1.68, 6.74, 7.27], [-1.68, 3.19, 7.7], [-0.01, 4.77, 7.71], [-1.69, 3.31, 9.78], [-10.11, 1.27, 9.94], [-0.0, 4.92, 9.91], [-1.69, 6.38, 10.07], [0.0, 4.93, 12.2], [-1.68, 2.92, 12.36], [-1.68, 6.46, 12.36], [0.0, 0.91, 12.52], [-1.68, 6.54, 14.64], [0.0, 4.52, 14.8], [0.0, 0.99, 14.8], [-1.68, 2.51, 14.96], [0.0, 1.07, 17.07], [-1.68, 6.13, 17.24], [-1.68, 2.59, 17.24], [0.0, 4.11, 17.4], [-1.68, 2.67, 19.51], [0.0, 0.66, 19.67], [0.0, 4.2, 19.67], [-1.68, 5.72, 19.83], [0.0, 4.28, 21.95], [-1.68, 2.26, 22.11], [-1.68, 5.8, 22.11], [0.0, 0.25, 22.27], [-1.68, 5.88, 24.39], [0.0, 3.87, 24.55], [0.0, 0.33, 24.55], [-1.68, 1.85, 24.71], [-10.1, 0.41, 26.85], [-1.69, 5.55, 27.06], [-1.69, 1.91, 27.05], [-0.0, 3.48, 27.17], [-1.77, 2.0, 29.17], [-3.44, 0.08, 29.89], [-3.48, 3.47, 29.25], [-1.83, 5.02, 30.16], [-6.75, 1.75, 7.49], [-8.42, 6.74, 7.27], [-8.42, 3.19, 7.7], [-6.75, 4.77, 7.71], [-8.43, 3.31, 9.78], [-6.74, 1.27, 9.94], [-6.74, 4.92, 9.91], [-8.43, 6.38, 10.07], [-6.74, 4.93, 12.2], [-8.42, 2.92, 12.36], [-8.42, 6.46, 12.36], [-6.74, 0.91, 12.52], [-8.42, 6.54, 14.64], [-6.74, 4.52, 14.8], [-6.74, 0.99, 14.8], [-8.42, 2.51, 14.96], [-6.74, 1.07, 17.07], [-8.42, 6.13, 17.24], [-8.42, 2.59, 17.24], [-6.74, 4.11, 17.4], [-8.42, 2.67, 19.51], [-6.74, 0.66, 19.67], [-6.74, 4.2, 19.67], [-8.42, 5.72, 19.83], [-6.74, 4.28, 21.95], [-8.42, 2.26, 22.11], [-8.42, 5.8, 22.11], [-6.74, 0.25, 22.27], [-8.42, 5.88, 24.39], [-6.74, 3.87, 24.55], [-6.74, 0.33, 24.55], [-8.42, 1.85, 24.71], [-6.74, 0.43, 26.82], [-8.42, 5.52, 26.97], [-8.42, 1.88, 26.95], [-6.73, 3.46, 27.1], [-8.42, 2.03, 29.18], [-10.11, 0.15, 29.64], [-9.9, 3.49, 29.31], [-8.43, 4.99, 29.37], [-7.91, 1.51, 53.27], [-7.82, 4.92, 53.13], [-8.65, 3.21, 52.36], [-8.7, 6.77, 52.3], [-0.26, 3.27, 51.18], [-1.82, 5.07, 51.25], [-1.71, 1.46, 51.11], [-5.33, 3.22, 50.88], [-9.23, 3.22, 49.23], [-9.18, 6.89, 49.19], [-7.86, 1.43, 49.17], [-7.92, 5.08, 49.09], [-5.41, 3.31, 47.39], [-0.27, 3.2, 47.29], [-1.58, 1.59, 47.27], [-6.7, 1.44, 47.23], [-7.82, 4.99, 45.56], [-4.17, 3.22, 45.49], [-9.22, 3.22, 45.35], [-7.82, 1.45, 45.28], [-1.64, 1.44, 43.61], [-6.64, 1.59, 43.57], [-5.33, 3.2, 43.56], [-0.35, 3.31, 43.45], [-7.94, 1.54, 41.78], [-7.85, 4.97, 41.67], [-9.16, 3.36, 41.66], [-9.23, 6.75, 41.62], [-0.24, 3.23, 39.95], [-1.65, 4.99, 39.88], [-1.64, 1.45, 39.74], [-5.3, 3.22, 39.67], [-9.22, 3.21, 38.0], [-9.16, 6.9, 37.96], [-7.86, 1.43, 37.95], [-7.93, 5.08, 37.84], [-5.35, 3.32, 36.14], [-0.31, 3.25, 36.07], [-1.59, 1.61, 36.05], [-6.64, 1.44, 36.02], [-7.84, 4.96, 34.4], [-4.18, 3.1, 33.89], [-9.3, 3.22, 34.11], [-7.84, 1.5, 34.11], [-1.15, 1.43, 32.88], [-6.03, 1.68, 33.12], [-5.41, 3.34, 31.99], [-0.11, 3.2, 32.06], [-2.86, 5.05, 53.27], [-2.76, 1.39, 53.13], [-3.59, 6.74, 52.36], [-3.65, 3.23, 52.3], [-5.31, 6.81, 51.18], [-6.87, 1.53, 51.25], [-6.76, 5.0, 51.11], [-0.27, 6.76, 50.88], [-4.18, 6.76, 49.23], [-4.12, 3.35, 49.19], [-2.8, 4.96, 49.17], [-2.86, 1.55, 49.09], [-0.35, 6.85, 47.39], [-5.32, 6.74, 47.29], [-6.63, 5.13, 47.27], [-1.64, 4.98, 47.23], [-2.77, 1.46, 45.56], [-9.23, 6.76, 45.49], [-4.17, 6.76, 45.35], [-2.77, 4.99, 45.28], [-6.7, 4.98, 43.61], [-1.58, 5.13, 43.57], [-0.27, 6.74, 43.56], [-5.41, 6.85, 43.45], [-2.88, 5.08, 41.78], [-2.8, 1.43, 41.67], [-4.11, 6.9, 41.66], [-4.17, 3.21, 41.62], [-5.3, 6.76, 39.95], [-6.7, 1.45, 39.88], [-6.69, 4.99, 39.74], [-0.24, 6.76, 39.67], [-4.17, 6.75, 38.0], [-4.11, 3.36, 37.96], [-2.8, 4.97, 37.95], [-2.88, 1.54, 37.84], [-0.4, 6.84, 36.18], [-5.29, 6.72, 36.07], [-6.63, 5.12, 36.08], [-1.76, 5.0, 35.79], [-2.8, 1.34, 34.34], [-9.21, 6.74, 34.34], [-3.99, 6.43, 34.25], [-2.65, 4.79, 33.66], [-6.15, 5.13, 33.01], [-1.38, 4.92, 31.79], [-0.14, 6.6, 32.37], [-5.25, 7.0, 32.29]], "largest_force_eV_per_A": 0.018}, "run_times": ["structure search with the learned potential PET-MAD and D3 (216 atoms): 426 s on 16 vCPUs (Intel Xeon).", "r²SCAN+rVV10 potentials and edges of a bulk crystal in our DFT code, 2 runs (4 to 12 atoms): 5 to 11 s each on 16 vCPUs (AMD EPYC).", "HSE06 band edges of a bulk crystal in our DFT code, 2 runs (4 to 12 atoms): 13 to 19 s each on 16 vCPUs (AMD EPYC).", "r²SCAN+rVV10 relaxation of a slab in our DFT code, 3 runs (96 to 216 atoms): 71 to 1,035 s each on 16 vCPUs (AMD EPYC, Intel Xeon).", "r²SCAN+rVV10 single point of a slab in our DFT code, 3 runs (96 to 216 atoms): 51 to 417 s each on 16 vCPUs (AMD EPYC, Intel Xeon)."]}